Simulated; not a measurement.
{"property": "local vibrational modes of a defect", "host": "α-Al₂O₃", "formula": "Al2O3", "defect": "C on a site of Al paired with a vacancy of Al", "symbol": "C_Al–v_Al", "charge": "-2", "space_group_of_the_host": "R-3c", "series": ["Local modes of C on a site of Al paired with another defect, in α-Al₂O₃", "Local modes of C_Al–v_Al in α-Al₂O₃, by charge", "Local modes of C_Al–v_Al(-2) across hosts"], "method": "Every value is calculated by DFT, and not measured, in the plane-wave PAW program VASP 6.6.1, and is in the meta-GGA r²SCAN unless it's under another method's name. The cell has 80 sites, on the lattice of r²SCAN in our DFT code, with one mean-value k-point, a cutoff of 500 eV and the PAW files Al, C_GW_new and O_GW_new. Its charge has a uniform background, and its forces no correction for that. Each run began with a rough one in PBEsol, from neutral atoms, whose mismatch in charge can set off a BRMIX warning there. The form and spin that it starts from were the lowest at this charge in HSE06, in a search of many sites, shapes and spins in our DFT code, on an earlier build, in which this charge is stable for some Fermi levels. That leaves out states whose carrier spreads into the host's bands. Such a search misses a lower form in about 4% of cases. r²SCAN relaxed that start, and moved the light atom (C#1) by ±0.02 Å along three axes. The other force constants began as the perfect supercell's in r²SCAN, with guessed springs for new bonds. Those that a local mode needs were then calculated, by further moves along it, until at least 95% of it lay along calculated moves. That analysis is by our own code. To compare methods, the screened hybrid HSE06 and the GGAs PBEsol and RPBE were each set to relax the defect in that cell, and to move it there along the highest of those modes, up to three (only the highest of a degenerate set), allowing for a small change in their shape. All keep that one lattice. Each method's own would change its values. There is no dispersion term, spin–orbit coupling, temperature or zero-point expansion of the lattice.", "lab_check": "For modes of heavier atoms, r²SCAN passed a check against 45 measured lines in semiconductors, with none in an oxide. It found no mode for one. Its harmonic values of the rest were 2.0% off on average and 9% at worst, and its changes between defects in one host were 8% off, with the right sign in 269 of the 270 that were over 3%. HSE06 was about 2% off, and PBEsol and RPBE 3 to 4% too low. Over both H and heavier atoms, 45 isotope shifts were 4.6% off. Most of the measured lines were read in abstracts, reviews and tables, and no mode in a gap of the host's bands was among them.", "known_error": "In 95 defects in oxides, nitrides and other crystals with wide gaps, a cell of about twice this size changed local modes by 0.5% on average and 2.6% at most, but for one that relaxed otherwise. A 2×2×2 k-mesh changed those of about 120 defects by 0.2% on average and 3% at most. Harder PAW files at 950 eV changed 115 defects' modes by 0.5% on average and 7% at most. Moving every atom changed three defects' by at most 0.2%. A mode near a band's edge can count as local in one cell and not in another, and one can be missed if it's weakly localised, above all in a gap, or if it lies mostly on a displaced neighbour. Under 1,000 cm⁻¹ HSE06's values, which come from its forces, are now and then rough. ", "definitions": "A local mode here lies outside the perfect crystal's phonon bands (over 1% above their top, or in a gap and 2.5% clear of them), and has at least 30% of its kinetic energy on the light atoms and their neighbours. The defect's other atoms may have modes of their own, which are given apart, and only where they were calculated and lie over 2% above the bands. The point group is that of the atoms within about 3 Å of the defect, to 0.05 Å. Modes that it makes degenerate are given as one, at their mean, since the cell's shape and its k-points can split them, and can lower the point group too. Wavenumbers are harmonic unless they're called anharmonic, and are for each element's commonest isotope. Whether a mode shows in infrared absorption or Raman scattering isn't calculated. A light atom's force constants and own wavenumbers are with every other atom held, along its three principal axes, and aren't lines of a spectrum. Its quartiles are those of the wavenumbers among which its kinetic energy along that axis is shared once all atoms move. Inside the host's bands these are rough, since they rest mostly on the perfect crystal's force constants, and are no sharp lines. A small v is a vacancy.", "structure_in_r²SCAN": {"shape": "One Al lies between the sites, with 6 O at 1.89 to 1.94 Å. One C lies between the sites, with 3 O at 1.29 Å. A 6-fold site of Al is empty, 1.99 Å from the Al and 1.37 Å from the C. A 6-fold site of Al is empty, 4.64 Å from the Al and 1.28 Å from the C. A 6-fold site of Al is empty, 1.86 Å from the Al and 5.22 Å from the C. Those two atoms are 3.36 Å apart.", "point_group": "C3", "atoms_Å": {"C#1": "0.000 0.000 0.000", "O#2": "-1.289 -0.004 0.023", "O#3": "0.647 -1.114 0.026", "O#4": "0.641 1.119 0.025", "Al#5": "0.000 0.001 3.356"}, "largest_force_left_eV/Å": 0.005}, "electrons_in_r²SCAN": {"net_spin_μB": 0, "least_gap_within_one_spin_at_the_k_point_eV": 4.12, "energies_of_other_net_spins_above_it_unrelaxed_eV": {"2 μB": 4.91}}, "top_of_the_host's_phonon_bands_in_r²SCAN": "877 cm⁻¹, from the force constants of a perfect cell of 190 sites. Those lack the long-range field of the longest longitudinal optical waves, which may lie higher, or in a gap. Without that field a gap among the optical bands can also close, and a mode in it then isn't listed.", "local_modes": [{"r²SCAN_wavenumber_cm⁻¹": 1473, "degeneracy": 2, "split_in_this_cell_into_cm⁻¹": [1475, 1471], "lies": "68% above the host's phonon bands", "shares_of_its_kinetic_energy": {"C#1": 0.74, "O#3": 0.08, "O#2": 0.08, "O#4": 0.08}, "isotopes_in_r²SCAN": [{"change": "¹³C in place of ¹²C at C#1", "wavenumber_cm⁻¹": 1430, "shift_cm⁻¹": -42.7}], "by_method_cm⁻¹": {"r²SCAN": 1475, "HSE06": 1516, "PBEsol": 1471, "RPBE": 1458}, "methods'_range_as_%_of_their_mean": 3.9}, {"r²SCAN_wavenumber_cm⁻¹": 1089, "degeneracy": 1, "lies": "24% above the host's phonon bands", "motion": "It's mostly a motion of other atoms, with under a tenth of its kinetic energy on C#1.", "shares_of_its_kinetic_energy": {"O#3": 0.33, "O#4": 0.33, "O#2": 0.33}, "moves_for_a_longest_of_1": {"O#2": "-1.00 0.00 0.01", "O#3": "0.51 -0.86 0.01", "O#4": "0.49 0.87 0.01"}, "changes_of_bonds_with_those_moves": {"C#1–O#3": 0.99, "C#1–O#2": 1.0, "C#1–O#4": 1.01}, "by_method_cm⁻¹": {"r²SCAN": 1089, "HSE06": 1117, "PBEsol": 1077, "RPBE": 1072}, "methods'_range_as_%_of_their_mean": 4.2}], "light_atoms_in_r²SCAN": [{"atom": "C#1", "neighbours_Å": {"O#3": 1.289, "O#2": 1.289, "O#4": 1.29}, "principal_axes": [{"axis": "0.63 -0.78 0.00", "force_constant_eV/Å²": 73.5, "own_wavenumber_cm⁻¹": 1290, "quartiles_cm⁻¹": [830, 1470, 1470]}, {"axis": "-0.78 -0.63 0.00", "force_constant_eV/Å²": 73.1, "own_wavenumber_cm⁻¹": 1287, "quartiles_cm⁻¹": [830, 1470, 1470]}, {"axis": "0.00 0.00 1.00", "force_constant_eV/Å²": 21.2, "own_wavenumber_cm⁻¹": 693, "quartiles_cm⁻¹": [520, 780, 810]}]}], "bonds_by_method_Å": {"mean from C#1 to O#3, O#2 and O#4": {"r²SCAN": 1.289, "HSE06": 1.283, "PBEsol": 1.292, "RPBE": 1.296}}, "host_crystal": {"primitive_cell_Å": ["-4.7596 0.0000 0.0000", "2.3798 -4.1219 0.0000", "-2.3798 1.3740 4.3321"], "supercell_matrices": {"80 sites": [[-2, -2, 0], [-2, 0, 0], [0, 0, -2]]}}, "run_times": ["r²SCAN relaxation, force constants and local modes, in VASP, in the small cell (79 atoms): 2,135 s on 16 vCPUs (AMD EPYC).", "HSE06 relaxation and displacements, in VASP, in the small cell (79 atoms): 1,612 s on 16 vCPUs (AMD EPYC).", "PBEsol relaxation and displacements, in VASP, in the small cell (79 atoms): 281 s on 16 vCPUs (Intel Xeon).", "RPBE relaxation and displacements, in VASP, in the small cell (79 atoms): 341 s on 16 vCPUs (AMD EPYC).", "r²SCAN single point at another spin, in VASP, in the small cell (79 atoms): 246 s on 16 vCPUs (AMD EPYC)."]}